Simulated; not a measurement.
{"formula": "BaBr2·H2O", "space_group": "Pnma", "property": "band gap", "method": {"name": "HSE06, without phonons or spin–orbit coupling, but for the values that name the coupling", "program": "dft", "known_error": "In our tests on crystals other than halides to which it gave 4 to 6 eV, HSE06 missed 14 measured band gaps by 0.4 eV on average, nearly always too narrow, and 28 edges of absorption by as much, either way."}, "notes": ["The change that spin–orbit coupling makes to the gap is from HSE06 made self-consistent with it."], "values": {"band_gap_eV": 5.66, "gap_type": "direct", "valence_top_at": "Γ", "conduction_bottom_at": "Γ", "least_direct_gap_eV": 5.66, "band_gap_with_spin_orbit_eV": 5.52, "least_direct_gap_with_spin_orbit_eV": 5.52}, "structure": {"cell": {"a": 11.666, "b": 4.617, "c": 9.477}, "sites": [["Ba", "4c", 0.1905, 0.25, 0.1149], ["O", "4c", 0.168, 0.25, 0.6096], ["H", "4c", 0.1091, 0.25, 0.6822], ["H", "4c", 0.1242, 0.25, 0.5226], ["Br", "4c", 0.3848, 0.25, 0.85], ["Br", "4c", 0.3972, 0.25, 0.3808]], "relaxed_in": "r²SCAN", "starting_structure": "a guess, made by putting other elements into another crystal's structure, and relaxing or resizing it with learned potentials"}, "ground_state": {"method": "r²SCAN", "program": "dft", "energy_above_hull_meV_per_atom": 0, "band_gap_eV": 5.14, "magnetic_order": "none"}, "run_times": {"this_property": ["HSE06 single point with band energies, 2 runs (24 atoms, bands at 4 k-points): 10 s (8 k-points) and 27 s (12 k-points) on 16 vCPUs.", "r²SCAN+SOC single point with band energies (24 atoms, 16 k-points, with a search for the band edges over many further k-points): 24 s on 16 vCPUs (AMD EPYC).", "HSE06+SOC single point (24 atoms, 8 k-points): 1.9 min on 16 vCPUs (AMD EPYC).", "Together these used 47 vCPU-minutes."]}}